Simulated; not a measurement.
{"material": "perovskite SrTiO₃ with 3 Nd for Sr and 3 Al for Ti in 8 formula units, with its cations in a quasi-random order, stress-free", "wanted": "its energy against competing phases", "series": ["perovskite SrTiO₃ with 3 M for Sr and 3 Al for Ti in 8 formula units, with its cations in a quasi-random order, stress-free: M changes", "perovskite SrTiO₃ with n times 1 Nd for Sr and 1 Al for Ti, with its cations in a quasi-random order, stress-free: the share changes", "perovskite ATiO₃ with 3 Nd for A and 3 Al for Ti in 8 formula units, with its cations in a quasi-random order, stress-free: A changes"], "method": "Plane-wave PAW DFT in VASP 6.6.1 (a patched build, r10), at 0 K and without spin, in a neutral periodic cell, Sr₅Nd₃Ti₅Al₃O₂₄. It has a cutoff of 600 eV, mostly the GW potentials, a correction for Pulay stress, and 8 k-points, moved a quarter of a step off Γ. The 4f shell of Nd is held in the core. Its cations' order is the one in that cell whose pair correlations are nearest to a random alloy's. The learned potential PET-MAD searched for distortions from 34 shaken starts, and PBEsol relaxed its lowest 2 minima and went on from the lowest. As the cell repeats, its added Nd and Al atoms form endless sheets of sites under 4 Å apart. Each functional relaxed the atoms and the lattice itself, and went on downhill wherever a vibration at Γ was unstable, alone or with a strain, whose stiffness was taken from the learned potential. So only distortions with this cell's period were tried. Each other phase has its own search and relaxations, in a cell and on a k-mesh of its own. HSE06's energies are for the r²SCAN+rVV10 structures, as PBEsol's on a fine k-mesh plus the hybrid's change from it on a coarse one.", "definitions": "A formula unit is that of the undoped host, SrTiO₃, with its share of any added or missing atoms. Energies have no zero-point or thermal part, and no surfaces. A cell's framework is the bonds of the cations on Ti's sites, up to 1.3 times each one's mean length. The cell counts as its phase while it keeps most of the ideal framework's bonds, gains few others, and keeps roughly its shape, so it may be tilted, distorted, or rebuilt around a dopant. Coordinations are Hoppe's effective ones. Other compounds of these elements, which weren't tried, may lie lower.", "known_errors": ["These energies have no check against measurements for such oxides.", "In four cases, finer k-meshes moved these energies by up to 1.5 meV per formula unit (6% of that difference), and HSE06's by up to 4 meV (1% of that one).", "A doped cell is one arrangement, and not an average over them. So the arrangement, and the cell's shape, can decide the sign of a change, and of a trend with the share.", "The learned potential slightly favours polar forms. Of the first 135 cells that were searched again from another seed, two ended lower, by 1 and 4 meV per formula unit. "], "a_formula_unit_could_split_into": {"perovskite SrTiO₃": 0.625, "perovskite NdAlO₃": 0.375}, "its energy over the compounds into which it could split, in meV per formula unit": {"r²SCAN+rVV10": 79.8, "PBEsol": 65.2, "LDA": 58.7, "HSE06": 87.7, "methods_agree_on_the_sign": "yes"}, "each_phase_in_r²SCAN+rVV10": {"perovskite": {"space_group": "P1", "a_b_c_A": [3.824, 3.828, 3.863], "volume_per_formula_unit_A3": 56.54, "mean_bond_A_and_coordination": {"Sr": [2.687, 10.8], "Nd": [2.592, 10.2], "Ti": [1.945, 6.0], "Al": [1.915, 6.0]}, "framework's_bonds": {"ideal": 48, "lost": 0, "new": 0}, "largest_shift_from_an_ideal_site_A": 0.43, "HSE06_gap_eV": 3.53}, "perovskite SrTiO₃": {"space_group": "Cc", "a_b_c_A": [3.899, 3.899, 3.894], "volume_per_formula_unit_A3": 59.2, "mean_bond_A_and_coordination": {"Sr": [2.743, 11.7], "Ti": [1.949, 5.9]}, "framework's_bonds": {"ideal": 24, "lost": 0, "new": 0}, "largest_shift_from_an_ideal_site_A": 0.13, "HSE06_gap_eV": 3.49}, "perovskite NdAlO₃": {"space_group": "R-3c", "a_b_c_A": [3.747, 3.747, 3.746], "volume_per_formula_unit_A3": 52.6, "mean_bond_A_and_coordination": {"Nd": [2.577, 10.2], "Al": [1.89, 6.0]}, "framework's_bonds": {"ideal": 24, "lost": 0, "new": 0}, "largest_shift_from_an_ideal_site_A": 0.25, "HSE06_gap_eV": 5.61}}, "run_times": ["a search with the learned potential PET-MAD, 3 runs (20 to 40 atoms): 71 to 299 s each on 16 vCPUs (AMD EPYC).", "PBEsol relaxation in VASP, 3 runs (40 atoms): 380 to 1,127 s each on 32 vCPUs (AMD EPYC, Intel Xeon).", "PBEsol forces on displaced atoms in VASP, 13 runs (40 atoms): 982 to 2,153 s each on 32 vCPUs (AMD EPYC, Intel Xeon).", "r²SCAN+rVV10 relaxation in VASP (40 atoms): 1,094 s on 32 vCPUs (Intel Xeon).", "PBEsol permittivity and Born charges by perturbation theory in VASP, 2 runs (40 atoms): 1,455 to 1,646 s each on 32 vCPUs (AMD EPYC).", "r²SCAN+rVV10 forces on displaced atoms in VASP, 7 runs (40 atoms): 626 to 1,781 s each on 32 vCPUs (AMD EPYC, Intel Xeon).", "r²SCAN+rVV10 relaxation under constant forces in VASP, 4 runs (40 atoms): 568 to 1,487 s each on 32 vCPUs (AMD EPYC, Intel Xeon).", "r²SCAN+rVV10 levels on a fine mesh in VASP (40 atoms): 570 s on 32 vCPUs (Intel Xeon).", "PBEsol relaxation under constant forces in VASP, 2 runs (40 atoms): 354 to 400 s each on 32 vCPUs (AMD EPYC, Intel Xeon).", "PBEsol levels on a fine mesh in VASP, 2 runs (40 atoms): 438 to 484 s each on 32 vCPUs (AMD EPYC).", "LDA relaxation in VASP (40 atoms): 243 s on 32 vCPUs (Intel Xeon).", "LDA forces on displaced atoms in VASP, 4 runs (40 atoms): 239 to 1,015 s each on 32 vCPUs (AMD EPYC).", "LDA permittivity and Born charges by perturbation theory in VASP (40 atoms): 1,797 s on 32 vCPUs (Intel Xeon).", "LDA relaxation under constant forces in VASP, 2 runs (40 atoms): 236 to 354 s each on 32 vCPUs (AMD EPYC, Intel Xeon).", "LDA levels on a fine mesh in VASP (40 atoms): 587 s on 32 vCPUs (AMD EPYC).", "HSE06 single point in VASP, 3 runs (20 to 40 atoms): 289 to 1,237 s each on 32 vCPUs (AMD EPYC).", "dielectric-dependent hybrid single point in VASP (40 atoms): 1,052 s on 32 vCPUs (AMD EPYC).", "PBEsol relaxation in VASP, 4 runs (20 atoms): 75 to 316 s each on 16 vCPUs (AMD EPYC).", "PBEsol forces on displaced atoms in VASP, 4 runs (20 atoms): 328 to 1,289 s each on 16 vCPUs (AMD EPYC).", "r²SCAN+rVV10 relaxation in VASP, 5 runs (20 atoms): 293 to 1,280 s each on 16 vCPUs (AMD EPYC).", "PBEsol permittivity and Born charges by perturbation theory in VASP, 2 runs (20 atoms): 369 to 1,308 s each on 16 vCPUs (AMD EPYC).", "r²SCAN+rVV10 forces on displaced atoms in VASP, 9 runs (20 atoms): 351 to 840 s each on 16 vCPUs (AMD EPYC).", "LDA relaxation in VASP, 3 runs (20 atoms): 202 to 856 s each on 16 vCPUs (AMD EPYC).", "LDA forces on displaced atoms in VASP, 5 runs (20 atoms): 135 to 369 s each on 16 vCPUs (AMD EPYC, Intel Xeon).", "PBEsol levels on a fine mesh in VASP, 2 runs (20 atoms): 79 to 176 s each on 16 vCPUs (AMD EPYC)."]}